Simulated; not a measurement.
{"formula": "LaYAl6", "space_group": "R3m", "property": "plasma frequency and Fermi velocity", "method": {"name": "r²SCAN", "program": "The DFT code and BoltzTraP2 26.3.1", "known_error": "In our tests on 28 metals, its plasma frequencies missed the measured ones by 13% in the median and were mostly too high, most of all in the magnets Fe and FeSn, at 1.7 and 2.6 times the measured."}, "notes": ["BoltzTraP2 interpolated the bands from 3000 irreducible k-points. The sums over the Fermi surface are at 300 K, without spin–orbit coupling. The plasma frequency is Drude's, unscreened. All electrons are taken to have one mean free path λ, which isn't calculated. Correlations that make electrons heavier are left out."], "caution": "The crystal's structure or ground state is in some doubt; see the notes after the results.", "structure": {"cell": {"a": 6.425, "c": 41.934}, "sites": [["La", "3a", 0, 0, 0], ["La", "3a", 0, 0, 0.1083], ["La", "3a", 0, 0, 0.5007], ["Y", "3a", 0, 0, 0.3922], ["Y", "3a", 0, 0, 0.6081], ["Y", "3a", 0, 0, 0.8936], ["Al", "9b", 0.1379, 0.8621, 0.7213], ["Al", "9b", 0.1391, 0.8609, 0.2224], ["Al", "9b", 0.1582, 0.8418, 0.8344], ["Al", "9b", 0.1639, 0.8361, 0.3331], ["Al", "9b", 0.1937, 0.8063, 0.4447], ["Al", "9b", 0.1942, 0.8058, 0.9449]], "relaxed_in": "r²SCAN", "starting_structure": "a guess, made by putting other elements into another crystal's structure, and relaxing or resizing it with learned potentials"}, "values": {"plasma_frequency_eV": 3.28, "rms_fermi_velocity_1e5_m_per_s": 4.82, "resistivity_times_mean_free_path_1e-16_ohm_m2": 24.4, "lowest_plasma_frequency_eV": 2.99, "highest_plasma_frequency_eV": 3.81, "resistivity_times_mean_free_path_along_best_axis_1e-16_ohm_m2": 20.2, "resistivity_times_mean_free_path_along_worst_axis_1e-16_ohm_m2": 27.2}, "ground_state": {"method": "r²SCAN", "program": "dft", "energy_above_hull_meV_per_atom": 45, "magnetic_order": "none"}, "notes_on_the_results": {"notes": ["The plasma frequency is 2.99 eV in the ab plane and 3.81 along c, with a root mean square of 3.28. On their own k-mesh, these sums have 0.37 states per eV and atom at the Fermi level.", "The resistivity times λ is 27.2 × 10⁻¹⁶ Ω m² in the ab plane and 20.2 along c, with a harmonic mean of 24.4.", "The remaining notes are on the crystal's structure and ground state.", "Another structure of this formula, one built by analogy with a form of PrYAl₆, in space group P-6m2, lies 30 meV per atom below the crystal."]}, "run_times": {"this_property": ["r²SCAN single point with band energies, 13 runs (24 atoms, 100 k-points): from 14 s (bands at 28 k-points) to 2.5 min (bands at 1,000 k-points) on 16 vCPUs (AMD EPYC), summing to 19 min.", "BoltzTraP2, band interpolation and Boltzmann transport, 6 runs (24 atoms): from 3 s (6 bands, 28 irreducible k-points) to 74 s (7 bands, 3,000 irreducible k-points) on 4 vCPUs (AMD EPYC), summing to 97 s.", "Together these used 5.1 vCPU-hours."]}}